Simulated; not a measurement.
{"material": "amorphous Mg₅₅Si₄₅ oxynitride with 22% N", "family": "silicate, aluminate and oxynitride glasses", "design": {"Al": 0, "Mg": 55, "Sr": 0, "La": 0, "Y": 0, "Sc": 0, "Ta": 0, "Ti": 0, "nitrogen": 22}, "nominal_atomic_percent": {"Mg": 23.85, "Si": 19.51, "O": 44.18, "N": 12.46}, "method": "One small cell of this glass, which a learned potential quenched from the melt. r²SCAN in the DFT code relaxed the atoms without spin, in a cell whose volume the potential had set, and HSE06 was run on the result. A gap lies between a cell's highest filled and lowest empty levels at Γ, so tail and defect states count. The formation energy is from the elements' crystals and O₂ and N₂ molecules, with no correction. The quench is many orders of magnitude faster than any real melt's, and the glass has no hydrogen or pores, so a deposited film may be denser or lighter. This composition may crystallise, unmix or lose nitrogen when it is really melted.", "check_against_measurements": "None of these values has been checked against measurements.", "atoms_in_the_cell": {"Mg": 19, "N": 10, "O": 36, "Si": 16}, "shows_crystalline_order": false, "formation_energy_ev_per_atom": -2.498, "r2scan_gap_ev": 3.559, "hse06_gap_ev": 4.466, "relaxation": {"converged": true, "steps": 6, "energy_change_ev": -0.094, "largest_force_left_ev_per_angstrom": 0.019}, "structure_from_the_learned_potential": {"cubic_cell_side_angstrom": 9.893, "positions_angstrom": {"Mg": [[6.05, 4.581, 3.304], [4.905, 1.594, 8.676], [3.912, 6.896, 2.66], [6.188, 5.288, 8.845], [5.113, 6.666, 5.511], [0.15, 6.659, 4.635], [2.177, 9.176, 2.121], [2.193, 0.549, 7.954], [5.36, 9.517, 5.873], [9.878, 0.444, 4.927], [3.787, 4.3, 0.67], [9.6, 0.313, 9.54], [8.9, 2.523, 2.035], [9.488, 7.875, 7.022], [4.409, 1.434, 2.834], [2.729, 6.727, 7.232], [8.899, 2.964, 5.195], [2.129, 3.556, 7.317], [6.582, 8.566, 8.745]], "N": [[5.782, 1.169, 1.273], [5.404, 3.513, 9.57], [2.644, 2.946, 4.539], [1.406, 3.421, 1.794], [7.658, 6.115, 0.2], [1.992, 0.274, 5.659], [6.083, 0.396, 7.558], [0.017, 2.052, 3.72], [1.436, 5.286, 3.903], [9.576, 3.938, 9.588]], "O": [[0.883, 9.023, 8.252], [7.379, 4.336, 4.934], [5.762, 6.306, 2.2], [4.727, 3.363, 2.277], [7.774, 4.191, 7.591], [8.498, 0.805, 1.156], [3.792, 8.395, 1.342], [3.349, 2.014, 7.078], [8.007, 7.255, 2.871], [1.347, 7.536, 6.026], [2.835, 5.042, 6.334], [2.388, 3.973, 9.2], [8.322, 9.129, 7.993], [0.135, 6.642, 8.945], [0.198, 3.244, 6.919], [4.245, 5.423, 4.238], [8.432, 1.756, 8.439], [7.199, 9.757, 3.23], [3.838, 8.069, 6.109], [0.776, 8.67, 0.873], [7.234, 3.482, 2.003], [2.604, 8.159, 3.744], [5.106, 7.339, 9.028], [1.184, 1.664, 9.406], [6.175, 5.887, 6.876], [4.504, 0.972, 4.772], [3.725, 9.739, 8.97], [8.333, 1.157, 5.95], [2.815, 5.704, 1.591], [9.078, 8.533, 4.792], [8.799, 6.214, 6.143], [6.368, 8.049, 4.94], [2.602, 7.336, 9.109], [0.138, 5.794, 1.546], [2.466, 1.101, 2.621], [6.881, 8.565, 0.916]], "Si": [[5.938, 2.882, 1.163], [9.002, 3.26, 8.126], [1.085, 7.903, 9.406], [1.458, 5.127, 2.241], [3.148, 1.554, 5.481], [9.238, 5.609, 0.131], [3.924, 8.27, 9.642], [2.805, 4.697, 4.721], [7.709, 0.671, 7.366], [1.578, 2.359, 3.203], [2.44, 8.559, 5.308], [7.54, 5.228, 6.301], [1.224, 3.174, 0.095], [7.063, 6.976, 1.512], [7.647, 8.391, 4.013], [7.083, 0.182, 1.615]]}}, "structure_relaxed_by_dft": {"cubic_cell_side_angstrom": 9.893, "positions_angstrom": {"Mg": [[6.014, 4.568, 3.279], [4.911, 1.594, 8.67], [3.905, 6.891, 2.644], [6.238, 5.203, 8.842], [5.126, 6.678, 5.501], [0.154, 6.642, 4.655], [2.175, 9.184, 2.123], [2.18, 0.552, 7.936], [5.383, 9.54, 5.864], [9.877, 0.445, 4.906], [3.77, 4.265, 0.676], [9.588, 0.3, 9.541], [8.898, 2.546, 2.016], [9.502, 7.879, 7.031], [4.393, 1.44, 2.828], [2.759, 6.742, 7.252], [8.861, 2.936, 5.184], [2.11, 3.57, 7.3], [6.587, 8.593, 8.75]], "N": [[5.782, 1.158, 1.289], [5.399, 3.485, 9.573], [2.631, 2.958, 4.543], [1.419, 3.419, 1.788], [7.662, 6.106, 0.204], [1.979, 0.274, 5.662], [6.09, 0.401, 7.56], [0.003, 2.063, 3.71], [1.447, 5.31, 3.906], [9.566, 3.931, 9.59]], "O": [[0.886, 9.009, 8.257], [7.366, 4.345, 4.943], [5.745, 6.308, 2.171], [4.721, 3.349, 2.272], [7.764, 4.19, 7.6], [8.498, 0.822, 1.145], [3.799, 8.405, 1.354], [3.316, 2.023, 7.066], [8.002, 7.221, 2.882], [1.368, 7.524, 6.034], [2.842, 5.058, 6.339], [2.373, 3.972, 9.186], [8.332, 9.141, 7.996], [0.152, 6.632, 8.95], [0.179, 3.254, 6.899], [4.247, 5.43, 4.234], [8.425, 1.763, 8.427], [7.258, 9.753, 3.235], [3.846, 8.076, 6.107], [0.779, 8.657, 0.876], [7.223, 3.485, 1.995], [2.611, 8.166, 3.75], [5.106, 7.393, 9.031], [1.162, 1.662, 9.405], [6.172, 5.89, 6.883], [4.49, 0.975, 4.77], [3.685, 9.764, 8.993], [8.333, 1.129, 5.941], [2.818, 5.697, 1.586], [9.109, 8.515, 4.779], [8.787, 6.218, 6.162], [6.404, 8.056, 4.949], [2.612, 7.333, 9.131], [0.147, 5.791, 1.551], [2.452, 1.106, 2.635], [6.907, 8.565, 0.921]], "Si": [[5.93, 2.869, 1.167], [9.002, 3.261, 8.117], [1.097, 7.896, 9.414], [1.466, 5.12, 2.246], [3.139, 1.564, 5.474], [9.242, 5.596, 0.141], [3.921, 8.302, 9.651], [2.809, 4.7, 4.728], [7.704, 0.675, 7.361], [1.565, 2.363, 3.208], [2.447, 8.562, 5.309], [7.53, 5.224, 6.306], [1.219, 3.172, 0.092], [7.064, 6.976, 1.513], [7.676, 8.382, 4.005], [7.092, 0.188, 1.628]]}}, "run_times": ["a learned potential's quench at 7 K/ps in LAMMPS, 4 melts to a run, 4 runs (399 to 401 atoms): 3,818 to 4,095 s each on 4 vCPUs (AMD EPYC).", "a learned potential's quench of 6 small cells in LAMMPS (81 atoms): 373 s on 4 vCPUs (AMD EPYC).", "r²SCAN relaxation, 6 runs (78 to 81 atoms): 22 to 26 s each on 16 vCPUs (AMD EPYC, Intel Xeon).", "r²SCAN single point, 6 runs (78 to 81 atoms): 5 to 11 s each on 16 vCPUs (AMD EPYC, Intel Xeon).", "HSE06 single point, 6 runs (78 to 81 atoms): 19 to 24 s each on 16 vCPUs (AMD EPYC)."]}